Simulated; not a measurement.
{"property": "how strain changes a point defect's energies", "host": "4H-SiC", "formula": "SiC", "defect": "Cl on a site of C paired with Sc on a site of Si", "symbol": "Cl_C–Sc_Si", "method": "Plane-wave PAW DFT, in a supercell of 400 sites with one k-point at Γ, Gaussian smearing of 0.01 eV and no symmetry, at 0 K and without vibrations, dispersion or spin–orbit coupling. Each charge starts from its own lowest site, structure and spin, which a search of many sites, rebonded shapes and random moves had found in r²SCAN and HSE06, without strain and with an older build. HSE06 relaxed the atoms to 0.005 eV/Å without strain, and to 0.01 at each strain of the series. DD-r²SCAN and r²SCAN each moved the atoms again, without strain. Each method has its own lattice and elastic constants, and its cutoff's middle is 390 eV in HSE06, 450 eV in DD-r²SCAN and 450 eV in r²SCAN. DD-r²SCAN is a dielectric-dependent global hybrid on r²SCAN, whose 15.1% of exact exchange is the inverse of r²SCAN's optical permittivity. G₀W₀ gives only the slope of the host's gap, on r²SCAN's orbitals and lattice and among 6×6×2 k-points. Each relaxed cell was searched for lower electronic states, with an open shell's net spin held. A strained one starts from the unstrained structure and magnetic order, so another form may come lower under strain. Dipoles come from the stress less the perfect supercell's, averaged over the defect's own symmetry. Charged formation energies have Kumagai and Oba's correction, with r²SCAN's static permittivity and its slope in the strain. Their dipoles take the band edge's own slope, in place of the program's estimated offset.", "known_error": "Against measurements, and as a share of their mean size, HSE06 missed the volumes of 12 dopants in Si, Ge, GaAs and diamond by 20% on average, the pressure shifts of 16 levels in Si, Ge, GaAs and InP by 19%, and the traceless dipoles of 6 defects in Si and diamond by 26%, with every clear sign right. Most of those levels' shifts are largely the band's own. No other host was checked, and so no oxide or nitride.", "definitions": "Strain and stress are positive in tension. The conventional cell's a lies along x and its b in the plane of x and y, and tensors are listed as xx, yy, zz, yz, xz and xy. The elastic dipole is minus the formation energy's slope in the strain, with the atoms' chemical potentials fixed. The relaxation volume is that energy's slope in the pressure, where 1 Å³ is 6.24 meV/GPa. It's the crystal's change of volume at a fixed number of sites. An atom's listed neighbours are only its nearest, and may leave out bonds that are over about a tenth longer. A charged defect's values depend on where its electrons go, and have the Fermi level tied to the valence band's top unless they name the conduction band. Where a strain splits either edge, dipoles and slopes take its mean, while the series takes the highest valence state and the lowest conduction one. Under biaxial strain the crystal is a film on the named plane with a free face, and under uniaxial stress a bar along the named direction with free sides, both by linear elasticity. Slopes are for the printed orientation under each equivalent plane or direction. The series takes at each sign the one that lowers the energy most, as if the defect could turn. Each charge is oriented and turned by itself, so the difference of two charges' printed slopes needn't be a level's. The values hold only for the printed form and its copies under the host's symmetry. Any form on an unlike site or along an unlike bond (basal instead of along c, or the reverse) wasn't strained, though it can lie close in energy and have slopes of the other sign.", "notes": ["By the search it can also take the charge -2 and -1, at which it wasn't strained."], "host_crystal": {"space_group": "P6_3mc", "a_b_c_Å": {"HSE06": [3.073, 3.073, 10.056], "DD-r²SCAN": [3.069, 3.069, 10.048], "r²SCAN": [3.078, 3.078, 10.077]}, "volume_per_atom_Å3": {"HSE06": 10.28, "DD-r²SCAN": 10.25, "r²SCAN": 10.33}, "bulk_modulus_GPa": {"HSE06": 233, "DD-r²SCAN": 235, "r²SCAN": 227}, "elastic_constants_in_HSE06_GPa": {"C11": 528, "C12": 115, "C13": 58, "C33": 577, "C44": 171, "C66": 207}, "band_gap_eV": {"HSE06": 3.15, "DD-r²SCAN": 3.51, "r²SCAN": 2.61}, "gap_under_pressure_meV_per_GPa": {"HSE06": 2.4, "DD-r²SCAN": 3.0, "r²SCAN": 2.2, "G₀W₀": 4.4}, "dipole_to_add_per_unit_charge_for_the_conduction_band_in_HSE06_eV": [-2.6, -2.6, 6.7, 0.0, 0.0, 0.0]}, "states": [{"charge": 2, "net_spin_μB": 0, "structure_in_HSE06": {"point_group_within_0.1_Å": "3m", "in_words": "One Sc has 3 C at 2.06 Å, 1 C at 2.31 Å, 1 Cl at 2.49 Å and 3 Si at 2.65 Å, and lies 0.71 Å from a site of Si, which in the perfect crystal has 4 neighbours at a mean 1.88 Å. One Cl has 3 Si at 2.28 Å and 1 Sc at 2.49 Å, and lies on a site of C, which in the perfect crystal has 4 neighbours at a mean 1.88 Å. The host's other largest moves are Si by 0.37 Å, Si by 0.37 Å and Si by 0.37 Å.", "nearest_atoms_Å": ["Sc 0.00 0.00 -1.25", "Cl 0.00 0.00 1.25", "C 0.00 -2.06 -1.23", "C 1.78 1.03 -1.23", "C -1.78 1.03 -1.23", "Si -1.84 -1.06 2.08", "Si 0.00 2.13 2.08", "Si 1.84 -1.06 2.08", "C 0.00 0.00 -3.56", "Si 0.00 -1.91 -3.09", "Si 1.66 0.95 -3.09", "Si -1.66 0.95 -3.09"]}, "Bader_charges_and_volumes_in_HSE06": "Sc +1.73 e and 8.7 Å³; Cl -0.90 e and 18.8 Å³; the perfect host's C -2.87 e and 16.3 Å³; the perfect host's Si +2.87 e and 4.3 Å³", "elastic_dipole_eV": {"HSE06": [36.3, 36.3, 7.3, 0.0, 0.0, 0.0], "DD-r²SCAN": [37.1, 37.1, 7.2, 0.0, 0.0, 0.0], "r²SCAN": [36.6, 36.6, 6.9, 0.0, 0.0, 0.0]}, "relaxation_volume_Å3": {"HSE06": 18.3, "DD-r²SCAN": 18.4, "r²SCAN": 18.8}, "relaxation_volume_with_the_Fermi_level_at_the_conduction_band_Å3": {"HSE06": 19.0, "DD-r²SCAN": 19.4, "r²SCAN": 19.5}, "slopes_of_the_formation_energy": {"meV_per_%_of_biaxial_strain": {"(0 0 1)": {"HSE06": -712, "DD-r²SCAN": -729, "r²SCAN": -720}}, "meV_per_%_of_strain_under_uniaxial_stress": {"[1 0 0], [1 1 0], [0 1 0]": {"HSE06": -282, "DD-r²SCAN": -291, "r²SCAN": -288}}}}, {"charge": 1, "net_spin_μB": 1, "structure_in_HSE06": {"point_group_within_0.04_Å": "m", "in_words": "One Sc has 3 C at 2.06 Å, 1 C at 2.35 Å, 1 Cl at 2.48 Å and 3 Si at 2.68 Å, and lies 0.67 Å from a site of Si, which in the perfect crystal has 4 neighbours at a mean 1.88 Å. One Cl has 2 Si at 2.24 Å, 1 Sc at 2.48 Å and 1 Si at 2.53 Å, and lies on a site of C, which in the perfect crystal has 4 neighbours at a mean 1.88 Å. The host's other largest moves are Si by 0.62 Å, Si by 0.34 Å, Si by 0.34 Å and C by 0.30 Å. The largest moments, in μB, are 0.28 on Si.", "nearest_atoms_Å": ["Sc 0.00 0.00 -1.24", "Cl 0.00 0.00 1.24", "C 0.00 -2.06 -1.27", "C 1.78 1.03 -1.27", "C -1.78 1.03 -1.27", "Si -1.81 -1.05 2.03", "Si 0.00 2.10 2.03", "C 0.00 0.00 -3.59", "Si 2.05 -1.19 2.12", "Si 0.00 -1.91 -3.12", "Si 1.65 0.95 -3.12", "Si -1.65 0.95 -3.12"]}, "Bader_charges_and_volumes_in_HSE06": "Sc +1.75 e and 8.7 Å³; Cl -0.88 e and 18.9 Å³", "elastic_dipole_eV": {"HSE06": [37.3, 36.4, 11.8, -0.4, 0.7, -0.7], "DD-r²SCAN": [37.8, 37.0, 12.2, -0.4, 0.8, -0.7], "r²SCAN": [37.2, 36.5, 11.5, -0.4, 0.7, -0.6]}, "relaxation_volume_Å3": {"HSE06": 19.6, "DD-r²SCAN": 19.7, "r²SCAN": 20.0}, "relaxation_volume_with_the_Fermi_level_at_the_conduction_band_Å3": {"HSE06": 20.0, "DD-r²SCAN": 20.2, "r²SCAN": 20.4}, "slopes_of_the_formation_energy": {"meV_per_%_of_biaxial_strain": {"(0 0 1)": {"HSE06": -713, "DD-r²SCAN": -726, "r²SCAN": -716}}, "meV_per_%_of_strain_under_uniaxial_stress": {"[1 0 0], [0 1 0]": {"HSE06": -287, "DD-r²SCAN": -294, "r²SCAN": -291}, "[1 1 0]": {"HSE06": -272, "DD-r²SCAN": -280, "r²SCAN": -278}}}}, {"charge": 0, "net_spin_μB": 0, "structure_in_HSE06": {"point_group_within_0.1_Å": "m", "in_words": "One Sc has 3 C at 2.06 Å, 1 C at 2.38 Å, 1 Cl at 2.48 Å and 3 Si at 2.69 Å, and lies 0.64 Å from a site of Si, which in the perfect crystal has 4 neighbours at a mean 1.88 Å. One Cl has 2 Si at 2.23 Å, 1 Sc at 2.48 Å and 1 Si at 2.64 Å, and lies on a site of C, which in the perfect crystal has 4 neighbours at a mean 1.88 Å. The host's other largest moves are Si by 0.75 Å, Si by 0.33 Å, Si by 0.33 Å and C by 0.30 Å.", "nearest_atoms_Å": ["Sc 0.00 0.00 -1.24", "Cl 0.00 0.00 1.24", "C -0.01 -2.06 -1.31", "C 1.78 1.03 -1.31", "C -1.79 1.03 -1.30", "Si -1.81 -1.04 2.00", "Si -0.01 2.09 2.00", "C 0.00 0.00 -3.62", "Si 2.16 -1.25 2.12", "Si 0.00 -1.90 -3.15", "Si 1.64 0.95 -3.15", "Si -1.65 0.95 -3.15"]}, "Bader_charges_and_volumes_in_HSE06": "Sc +1.75 e and 8.7 Å³; Cl -0.87 e and 19.0 Å³", "elastic_dipole_eV": {"HSE06": [38.1, 36.4, 16.3, -0.7, 1.3, -1.5], "DD-r²SCAN": [38.8, 36.9, 17.1, -0.9, 1.5, -1.6], "r²SCAN": [38.1, 36.4, 15.8, -0.8, 1.3, -1.4]}, "relaxation_volume_Å3": {"HSE06": 20.8, "DD-r²SCAN": 21.0, "r²SCAN": 21.2}, "slopes_of_the_formation_energy": {"meV_per_%_of_biaxial_strain": {"(0 0 1)": {"HSE06": -713, "DD-r²SCAN": -726, "r²SCAN": -717}}, "meV_per_%_of_strain_under_uniaxial_stress": {"[1 0 0], [0 1 0]": {"HSE06": -293, "DD-r²SCAN": -301, "r²SCAN": -297}, "[1 1 0]": {"HSE06": -261, "DD-r²SCAN": -267, "r²SCAN": -267}}}}], "levels": [{"transition": "(+2/+1)", "above_the_valence_band_eV": {"HSE06": 2.17, "DD-r²SCAN": 2.28, "r²SCAN": 1.7}, "growth_of_its_distance_from_the_valence_band_meV_per_GPa": {"HSE06": 8, "DD-r²SCAN": 8, "r²SCAN": 7}, "growth_of_its_distance_from_the_conduction_band_meV_per_GPa": {"HSE06": -6, "DD-r²SCAN": -5, "r²SCAN": -5}}, {"transition": "(+1/0)", "above_the_valence_band_eV": {"HSE06": 2.64, "DD-r²SCAN": 2.85, "r²SCAN": 2.21}, "growth_of_its_distance_from_the_valence_band_meV_per_GPa": {"HSE06": 8, "DD-r²SCAN": 8, "r²SCAN": 8}, "growth_of_its_distance_from_the_conduction_band_meV_per_GPa": {"HSE06": -5, "DD-r²SCAN": -5, "r²SCAN": -5}}], "agreement_of_the_methods": "Each of the defect's volumes and slopes has 3 methods. Of the 17 that aren't close to zero, they agree on every sign, and their range is a median 2% of the largest size. They agree on the order of the charges' volumes.", "series_in_HSE06": {"hydrostatic_pressure": {"volume_change_%": [-1.5, 0.0, 1.5], "pressure_GPa": [3.6, 0.0, -3.38], "band_gap_eV": [3.154, 3.146, 3.137], "charge_+2": {"change_in_formation_energy_meV": [402, 0, -395], "the_same_at_the_conduction_band_meV": [418, 0, -413], "mean_distance_from_Sc_to_its_3_nearest_C_Å": [2.048, 2.058, 2.068], "mean_distance_from_Cl_to_its_3_nearest_Si_Å": [2.27, 2.284, 2.296]}, "charge_+1": {"change_in_formation_energy_meV": [430, 0, -423], "the_same_at_the_conduction_band_meV": [438, 0, -432], "mean_distance_from_Sc_to_its_3_nearest_C_Å": [2.049, 2.059, 2.069], "mean_distance_from_Cl_to_its_2_nearest_Si_Å": [2.226, 2.237, 2.247]}, "charge_0": {"change_in_formation_energy_meV": [457, 0, -449], "mean_distance_from_Sc_to_its_3_nearest_C_Å": [2.05, 2.06, 2.07], "mean_distance_from_Cl_to_its_2_nearest_Si_Å": [2.216, 2.226, 2.237]}, "(+2/+1)_above_the_valence_band_eV": [2.202, 2.174, 2.146], "(+1/0)_above_the_valence_band_eV": [2.667, 2.64, 2.613]}, "biaxial_strain_on_(0 0 1)": {"strain_%": [-2.0, -1.0, 0.0, 1.0, 2.0], "stress_GPa": [-13.71, -6.58, 0.0, 6.06, 11.62], "volume_change_per_unit_strain": 1.8, "band_gap_eV": [2.986, 3.073, 3.146, 3.145, 3.042], "rise_of_the_valence_top_beyond_its_mean_slope_meV": [14, 3, 0, 62, 158], "charge_+2": {"change_in_formation_energy_meV": [1470, 724, 0, -584, -1092], "the_same_at_the_conduction_band_meV": [1150, 578, 0, -586, -1300], "mean_distance_from_Sc_to_its_3_nearest_C_Å": [2.022, 2.04, 2.058, 2.076, 2.096], "mean_distance_from_Cl_to_its_3_nearest_Si_Å": [2.243, 2.263, 2.284, 2.304, 2.327]}, "charge_+1": {"change_in_formation_energy_meV": [1439, 717, 0, -651, -1267], "the_same_at_the_conduction_band_meV": [1279, 644, 0, -652, -1371], "mean_distance_from_Sc_to_its_3_nearest_C_Å": [2.024, 2.042, 2.059, 2.078, 2.097], "mean_distance_from_Cl_to_its_2_nearest_Si_Å": [2.203, 2.219, 2.237, 2.255, 2.273]}, "charge_0": {"change_in_formation_energy_meV": [1405, 708, 0, -717, -1440], "mean_distance_from_Sc_to_its_3_nearest_C_Å": [2.025, 2.042, 2.06, 2.078, 2.097], "mean_distance_from_Cl_to_its_2_nearest_Si_Å": [2.19, 2.208, 2.226, 2.246, 2.267]}, "(+2/+1)_above_the_valence_band_eV": [2.143, 2.167, 2.174, 2.106, 1.998], "(+1/0)_above_the_valence_band_eV": [2.606, 2.631, 2.64, 2.574, 2.468]}, "uniaxial_stress_along_[1 0 0]_unless_another_is_named": {"strain_%": [-1.0, 0.0, 1.0], "stress_GPa": [-5.12, 0.0, 4.87], "volume_change_per_unit_strain": 0.71, "band_gap_eV": [3.04, 3.146, 3.068], "rise_of_the_valence_top_beyond_its_mean_slope_meV": [55, 0, 50], "charge_+2": {"change_in_formation_energy_meV": [385, 0, -189], "the_same_at_the_conduction_band_meV": [173, 0, -345], "mean_distance_from_Sc_to_its_3_nearest_C_Å": [2.051, 2.058, 2.065], "mean_distance_from_Cl_to_its_3_nearest_Si_Å": [2.275, 2.284, 2.292]}, "charge_+1": {"direction": ["[1 1 0]", null, "[1 0 0]"], "change_in_formation_energy_meV": [319, 0, -247], "the_same_at_the_conduction_band_meV": [213, 0, -325], "mean_distance_from_Sc_to_its_3_nearest_C_Å": [2.052, 2.059, 2.067], "mean_distance_from_Cl_to_its_2_nearest_Si_Å": [2.225, 2.237, 2.24]}, "charge_0": {"direction": ["[1 1 0]", null, "[1 0 0]"], "change_in_formation_energy_meV": [250, 0, -305], "mean_distance_from_Sc_to_its_3_nearest_C_Å": [2.053, 2.06, 2.067], "mean_distance_from_Cl_to_its_2_nearest_Si_Å": [2.214, 2.226, 2.232]}, "(+2/+1)_above_the_valence_band_eV": [2.108, 2.174, 2.116], "(+1/0)_above_the_valence_band_eV": [2.571, 2.64, 2.582]}}, "run_times": ["HSE06 relaxation and search for lower states of the perfect supercell, in the DFT code (400 atoms): 36 s on one H200.", "HSE06 relaxation and search for lower states, in the DFT code, 3 runs (400 atoms): 38 to 47 s each on one H100.", "HSE06 relaxations and searches for lower states under strain of the perfect supercell, in the DFT code, 3 runs (400 atoms): 63 to 113 s each on one H200.", "HSE06 relaxations and searches for lower states under strain, in the DFT code, 3 runs (400 atoms): 216 to 300 s each on one H100.", "HSE06 relaxations and searches for lower states under strain of the perfect supercell, in the DFT code (400 atoms): 61 s on one H100.", "DD-r²SCAN relaxation and search for lower states of the perfect supercell, in the DFT code (400 atoms): 45 s on one H100.", "DD-r²SCAN relaxation and search for lower states, in the DFT code, 3 runs (400 atoms): 49 to 52 s each on one H100.", "r²SCAN relaxation and search for lower states of the perfect supercell, in the DFT code (400 atoms): 122 s on 16 vCPUs (AMD EPYC).", "r²SCAN relaxation and search for lower states, in the DFT code, 3 runs (400 atoms): 225 to 334 s each on 16 vCPUs (AMD EPYC 9755, Intel Xeon 6975P-C)."]}